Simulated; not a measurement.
{"material": "P4₂/mnm IrO₂(110) on P4₂/mnm SnO₂(100)", "family": "metals on semiconductors and insulators", "design": {"substrate": "SnO2", "film": "IrO2", "fit": 1}, "method": "One abrupt interface between two stoichiometric slabs in vacuum, at 0 K, with the film strained to the substrate. Each crystal was relaxed beforehand in r²SCAN+rVV10 in VASP. The learned potential PET-MAD ranked its faces and endings, and with D3 chose the arrangement, and but for a ferromagnet set the film's thinning and inner displacements and each slab's far face, which DFT holds as they are. r²SCAN+rVV10 in our DFT code (PAW, 480 eV, dipole correction) relaxed up to 6 Å on each side of the interface, and the same atoms of each slab alone, for up to three pairs of endings. The values are those of the pair with the highest work of separation less what its two cuts cost in the potential. Band edges are those of the unstrained bulk crystals in HSE06, plus any spin–orbit shift from r²SCAN in VASP, lined up by the atoms' potentials in each slab's middle, and followed to the interface along any field there.", "check_against_measurements": {"summary": "The barriers were compared with published measurements on 249 pairs, whatever face was measured and with a pair's two barriers related by its measured gap, and were 0.45 eV off for electrons and 0.53 for holes (root mean square), with the largest misses on wide gaps. Their differences between two substrates under one metal beat predicting none, though for electrons only narrowly without the gaps of over 5 eV, but those between two metals on one substrate didn't: they were 0.44 eV off against 0.38, though 70% of those measured at 0.2 eV or more had the right sign. The works were compared with those of 62 pairs, mostly from liquid drops on ceramics or glass and then raised by 28% (the median by which the solid metals' calculated surface energies exceed their liquids' measured surface tensions), and were 0.76 J/m² too high on average, most of all on nitrides, SiC and diamond, and their differences were worse than predicting none (1.04 against 0.54 J/m²). The dipole is unchecked. Where two metals' barriers were calculated to differ by 0.65 eV or more, the measured difference was typically a third of that, so a ranking of metals is the calculation's, and may not hold in real contacts. The 25 electron barriers that were calculated at 0.6 eV or less, with 1.5 eV or more for holes, were 0.5 eV too low on average. About a fifth of the library was added after this comparison: most of its magnets, ordered alloys and semimetals, every crystal of over 24 atoms, and those with Pr, Nd or a noble gas. Eleven electron barriers with those metals, seven of them Cr's, were then 0.77 eV off, or 0.43 without Cr on BN, which was 2.2 eV too low. Three more were stopped unfinished.", "properties": {"electron barrier": {"bar": "missed, with an error in a change of substrate of 0.63 eV, against a bar of 0.40 and 1.31 for predicting no change", "least_change_taken_as_resolved": "0.65 eV"}, "hole barrier": {"bar": "missed, with an error in a change of substrate of 0.80 eV, against a bar of 0.40 and 1.71 for predicting no change", "least_change_taken_as_resolved": "0.8 eV"}}, "failed": {"a barrier's change between two metals on one substrate": "an error of 0.44 eV, against a bar of 0.40 and 0.38 for predicting no change", "work of separation": "an error in a change of 1.04 J/m², against a bar of 0.45 and 0.54 for predicting no change"}}, "known_limit": "Against measurements of liquid metals on crystals with a gap, this method's works of separation did worse than predicting no change. They are those of ideal, clean faces, and can be many times the measured ones, above all on diamond, SiC and nitrides.", "warnings": ["Nothing tests whether the two crystals would react, or whether this interface could be grown. Other faces, endings or oxygen contents can give very different values."], "substrate": {"formula": "SnO2", "space_group": "P4_2/mnm", "lattice_lengths_A": [4.752, 4.752, 3.205], "face": "(100)", "cells_in_the_ending": 1, "outer_planes_before_relaxing": "O, Sn at 0.9 Å, O at 1.8 Å, O at 2.4 Å", "hse06_gap_eV": 2.85, "spin_orbit_coupling_included": true, "bare_ionisation_energy_eV": 9.29, "bare_electron_affinity_eV": 6.43}, "film": {"formula": "IrO2", "space_group": "P4_2/mnm", "lattice_lengths_A": [4.47, 4.47, 3.159], "face": "(110)", "cells_in_the_ending": 1, "outer_planes_before_relaxing": "O, Ir₂O₂ at 1.2 Å, O at 2.4 Å", "bare_work_function_eV": 6.05}, "fit": "3 cells of IrO₂(110) on 4 of SnO₂(100), with [1-10] along [001], in 60.9 Å² and 168 atoms; the film is strained by +1.4% and +0.3% in the plane and +0.0% along its normal", "values": {"electron_barrier_eV": 0.36, "hole_barrier_eV": 2.49, "work_of_separation_J_per_m2": 0.9, "shortest_distance_across_A": 2.06, "interface_dipole_eV": -0.74}, "standard_errors": {}, "definitions": {"electron_barrier_eV": "The substrate's conduction edge less the Fermi level.", "hole_barrier_eV": "The Fermi level less the substrate's valence edge.", "work_of_separation_J_per_m2": "The energy to part the interface into two relaxed slabs, with the film still strained.", "shortest_distance_across_A": "The shortest distance between an atom of the substrate and one of the film.", "interface_dipole_eV": "How far joining raises the film's levels against the substrate's, from where a common vacuum level puts them."}, "search": ["the learned potential PET-MAD, with D3's dispersion, relaxed 32 placings, and has a work of separation of 0.70 J/m² for this one", "SnO₂ ends, before relaxing and in one cell of its face, in O, Sn at 0.9 Å, O at 1.8 Å, O at 2.4 Å", "IrO₂ ends, before relaxing and in one cell of its face, in O, Ir₂O₂ at 1.2 Å, O at 2.4 Å"], "other_endings": [], "bonding": "shortest distance across 2.06 Å (Ir–O, the film's atom first); contacts within 1.17 times their covalent radii and 0.7 Å of both atoms' shortest: Ir–O 3.3 per nm² at 2.06–2.08 Å, O–Sn 3.3 per nm² at 2.12–2.15 Å", "structure": {"cell_A": [[6.41, 0.0, 0.0], [0.0, 9.504, 0.0], [0.0, 0.0, 44.8]], "symbols": "O Sn O O Sn O O Sn O O Sn O O Sn O O Sn O O Sn O O Sn O O Sn O O Sn O O Sn O O Sn O O Sn O O Sn O O Sn O O Sn O O Sn O O Sn O O Sn O O Sn O O Sn O O Sn O O Sn O O Sn O O Sn O O Sn O O Sn O O Sn O O Sn O O Sn O O Sn O O Sn O O Ir Ir O O O O Ir Ir O O O O Ir Ir O O O O Ir Ir O O O O Ir Ir O O O O Ir Ir O O O O Ir Ir O O O O Ir Ir O O O O Ir Ir O O O O Ir Ir O O O O Ir Ir O O O O Ir Ir O O O", "substrate_atoms": 96, "positions_from_the_learned_potential_A": [[6.41, 1.73, 6.56], [1.6, 2.32, 7.59], [0.0, 3.43, 8.45], [1.6, 0.97, 9.11], [6.41, 0.01, 9.99], [1.6, 3.82, 10.9], [0.0, 1.45, 11.45], [1.6, 2.38, 12.37], [0.0, 3.3, 13.29], [1.6, 0.92, 13.82], [0.0, 0.0, 14.74], [1.6, 3.83, 15.66], [0.0, 1.45, 16.19], [1.6, 2.38, 17.12], [0.0, 3.3, 18.04], [1.6, 0.92, 18.57], [0.0, 0.0, 19.49], [1.59, 3.84, 20.4], [0.05, 1.47, 20.91], [1.58, 2.48, 21.89], [6.27, 3.36, 22.7], [1.55, 1.06, 23.3], [0.03, 0.11, 24.38], [1.69, 3.42, 24.51], [6.41, 6.48, 6.56], [1.6, 7.07, 7.59], [0.0, 8.18, 8.45], [1.6, 5.72, 9.11], [6.41, 4.76, 9.99], [1.6, 8.57, 10.9], [0.0, 6.2, 11.45], [1.6, 7.13, 12.37], [0.0, 8.05, 13.29], [1.6, 5.68, 13.82], [0.0, 4.75, 14.74], [1.6, 8.58, 15.66], [0.0, 6.2, 16.19], [1.6, 7.13, 17.12], [0.0, 8.05, 18.04], [1.6, 5.68, 18.57], [0.0, 4.75, 19.49], [1.6, 8.56, 20.45], [0.03, 6.17, 21.03], [1.57, 7.19, 22.0], [6.31, 8.12, 22.87], [1.53, 5.83, 23.58], [6.4, 4.52, 24.37], [1.67, 8.53, 24.81], [3.2, 1.73, 6.56], [4.81, 2.32, 7.59], [3.2, 3.43, 8.45], [4.81, 0.97, 9.11], [3.2, 0.01, 9.99], [4.81, 3.82, 10.9], [3.2, 1.45, 11.45], [4.81, 2.38, 12.37], [3.2, 3.3, 13.29], [4.81, 0.92, 13.82], [3.2, 0.0, 14.74], [4.81, 3.83, 15.66], [3.2, 1.45, 16.19], [4.81, 2.38, 17.12], [3.2, 3.3, 18.04], [4.81, 0.92, 18.57], [3.2, 0.0, 19.49], [4.81, 3.8, 20.32], [3.16, 1.41, 20.97], [4.82, 2.32, 21.72], [3.32, 3.39, 22.55], [4.85, 0.95, 23.28], [3.15, 0.09, 24.08], [4.49, 4.07, 25.46], [3.2, 6.48, 6.56], [4.81, 7.07, 7.59], [3.2, 8.18, 8.45], [4.81, 5.72, 9.11], [3.2, 4.76, 9.99], [4.81, 8.57, 10.9], [3.2, 6.2, 11.45], [4.81, 7.13, 12.37], [3.2, 8.05, 13.29], [4.81, 5.68, 13.82], [3.2, 4.75, 14.74], [4.81, 8.58, 15.66], [3.2, 6.2, 16.19], [4.81, 7.13, 17.12], [3.2, 8.05, 18.04], [4.81, 5.68, 18.57], [3.2, 4.75, 19.49], [4.81, 8.57, 20.41], [3.18, 6.13, 21.08], [4.83, 7.09, 21.88], [3.28, 8.06, 22.77], [4.85, 5.72, 23.53], [3.15, 4.67, 24.07], [4.49, 0.2, 25.59], [3.98, 7.23, 38.24], [0.79, 7.23, 37.01], [4.0, 8.81, 37.1], [5.98, 8.81, 37.15], [2.01, 8.81, 37.14], [4.0, 7.23, 35.85], [0.78, 7.22, 35.1], [3.99, 7.22, 33.91], [0.79, 8.81, 33.9], [2.76, 8.81, 33.91], [5.22, 8.81, 33.91], [0.79, 7.22, 32.69], [3.99, 7.22, 31.94], [0.8, 7.23, 30.75], [3.99, 8.82, 30.72], [5.97, 8.82, 30.72], [2.02, 8.82, 30.76], [3.93, 7.21, 29.55], [0.9, 7.22, 28.84], [4.03, 7.2, 27.65], [0.83, 8.78, 27.6], [2.81, 8.76, 27.5], [5.29, 8.76, 27.8], [0.56, 7.18, 26.49], [3.98, 0.89, 38.24], [0.79, 0.89, 37.01], [4.0, 2.47, 37.1], [5.98, 2.47, 37.15], [2.01, 2.47, 37.14], [4.0, 0.89, 35.85], [0.78, 0.89, 35.1], [3.99, 0.89, 33.91], [0.79, 2.47, 33.9], [2.76, 2.47, 33.91], [5.22, 2.47, 33.91], [0.79, 0.89, 32.69], [3.99, 0.88, 31.94], [0.8, 0.9, 30.72], [3.99, 2.47, 30.71], [5.96, 2.47, 30.7], [2.02, 2.47, 30.75], [3.93, 0.9, 29.49], [0.9, 0.9, 28.76], [4.08, 0.79, 27.51], [0.83, 2.47, 27.52], [2.83, 2.43, 27.34], [5.28, 2.42, 27.56], [0.71, 0.85, 26.31], [3.98, 4.06, 38.24], [0.79, 4.06, 37.01], [4.0, 5.64, 37.1], [5.98, 5.64, 37.15], [2.01, 5.64, 37.14], [4.0, 4.06, 35.85], [0.78, 4.05, 35.1], [3.99, 4.06, 33.91], [0.79, 5.64, 33.9], [2.76, 5.64, 33.91], [5.22, 5.64, 33.91], [0.79, 4.05, 32.69], [3.99, 4.05, 31.94], [0.8, 4.05, 30.73], [3.99, 5.62, 30.72], [5.97, 5.63, 30.71], [2.02, 5.63, 30.76], [3.93, 4.04, 29.47], [0.9, 4.03, 28.79], [4.08, 4.01, 27.47], [0.81, 5.66, 27.63], [2.8, 5.63, 27.38], [5.25, 5.62, 27.69], [0.6, 4.19, 26.42]], "relaxed_positions_A": [[6.41, 1.73, 6.56], [1.6, 2.32, 7.59], [0.0, 3.43, 8.45], [1.6, 0.97, 9.11], [6.41, 0.01, 9.99], [1.6, 3.82, 10.9], [0.0, 1.45, 11.45], [1.6, 2.38, 12.37], [0.0, 3.3, 13.29], [1.6, 0.92, 13.82], [0.0, 0.0, 14.74], [1.6, 3.83, 15.66], [0.0, 1.45, 16.19], [1.6, 2.38, 17.12], [0.0, 3.3, 18.04], [1.6, 0.92, 18.57], [0.0, 0.0, 19.49], [1.59, 3.84, 20.39], [0.06, 1.48, 20.89], [1.58, 2.5, 21.91], [6.25, 3.38, 22.66], [1.55, 1.03, 23.26], [0.03, 0.09, 24.37], [1.68, 3.37, 24.42], [6.41, 6.48, 6.56], [1.6, 7.07, 7.59], [0.0, 8.18, 8.45], [1.6, 5.72, 9.11], [6.41, 4.76, 9.99], [1.6, 8.57, 10.9], [0.0, 6.2, 11.45], [1.6, 7.13, 12.37], [0.0, 8.05, 13.29], [1.6, 5.68, 13.82], [0.0, 4.75, 14.74], [1.6, 8.58, 15.66], [0.0, 6.2, 16.19], [1.6, 7.13, 17.12], [0.0, 8.05, 18.04], [1.6, 5.68, 18.57], [0.0, 4.75, 19.49], [1.6, 8.55, 20.44], [0.03, 6.17, 21.03], [1.57, 7.18, 22.0], [6.31, 8.1, 22.86], [1.54, 5.82, 23.57], [6.41, 4.5, 24.36], [1.69, 8.54, 24.82], [3.2, 1.73, 6.56], [4.81, 2.32, 7.59], [3.2, 3.43, 8.45], [4.81, 0.97, 9.11], [3.2, 0.01, 9.99], [4.81, 3.82, 10.9], [3.2, 1.45, 11.45], [4.81, 2.38, 12.37], [3.2, 3.3, 13.29], [4.81, 0.92, 13.82], [3.2, 0.0, 14.74], [4.81, 3.83, 15.66], [3.2, 1.45, 16.19], [4.81, 2.38, 17.12], [3.2, 3.3, 18.04], [4.81, 0.92, 18.57], [3.2, 0.0, 19.49], [4.82, 3.79, 20.29], [3.15, 1.41, 20.95], [4.82, 2.31, 21.69], [3.33, 3.41, 22.5], [4.86, 0.96, 23.25], [3.16, 0.09, 24.06], [4.49, 4.0, 25.43], [3.2, 6.48, 6.56], [4.81, 7.07, 7.59], [3.2, 8.18, 8.45], [4.81, 5.72, 9.11], [3.2, 4.76, 9.99], [4.81, 8.57, 10.9], [3.2, 6.2, 11.45], [4.81, 7.13, 12.37], [3.2, 8.05, 13.29], [4.81, 5.68, 13.82], [3.2, 4.75, 14.74], [4.81, 8.58, 15.66], [3.2, 6.2, 16.19], [4.81, 7.13, 17.12], [3.2, 8.05, 18.04], [4.81, 5.68, 18.57], [3.2, 4.75, 19.49], [4.81, 8.56, 20.41], [3.18, 6.13, 21.07], [4.83, 7.08, 21.88], [3.28, 8.07, 22.76], [4.85, 5.73, 23.55], [3.15, 4.64, 24.06], [4.51, 0.15, 25.55], [3.97, 7.22, 38.18], [0.78, 7.22, 36.95], [3.98, 8.81, 37.04], [5.97, 8.81, 37.09], [2.0, 8.81, 37.08], [3.99, 7.22, 35.79], [0.76, 7.22, 35.04], [3.98, 7.22, 33.85], [0.77, 8.8, 33.84], [2.75, 8.8, 33.85], [5.21, 8.8, 33.85], [0.78, 7.22, 32.63], [3.98, 7.22, 31.88], [0.78, 7.22, 30.7], [3.97, 8.82, 30.67], [5.96, 8.81, 30.66], [2.0, 8.81, 30.7], [3.9, 7.21, 29.5], [0.87, 7.22, 28.79], [4.01, 7.17, 27.61], [0.8, 8.76, 27.56], [2.78, 8.74, 27.47], [5.26, 8.74, 27.75], [0.57, 7.17, 26.44], [3.97, 0.89, 38.18], [0.78, 0.89, 36.95], [3.98, 2.47, 37.04], [5.97, 2.47, 37.09], [2.0, 2.47, 37.08], [3.99, 0.89, 35.79], [0.76, 0.88, 35.04], [3.98, 0.89, 33.85], [0.77, 2.47, 33.84], [2.75, 2.47, 33.85], [5.21, 2.47, 33.85], [0.78, 0.88, 32.63], [3.98, 0.88, 31.88], [0.78, 0.89, 30.67], [3.97, 2.47, 30.66], [5.95, 2.46, 30.64], [2.0, 2.46, 30.7], [3.9, 0.91, 29.45], [0.87, 0.89, 28.71], [4.06, 0.78, 27.49], [0.8, 2.46, 27.49], [2.8, 2.41, 27.32], [5.26, 2.4, 27.54], [0.69, 0.86, 26.27], [3.97, 4.06, 38.18], [0.78, 4.06, 36.95], [3.98, 5.64, 37.04], [5.97, 5.64, 37.09], [2.0, 5.64, 37.08], [3.99, 4.05, 35.79], [0.76, 4.05, 35.04], [3.98, 4.05, 33.85], [0.77, 5.63, 33.84], [2.75, 5.64, 33.85], [5.21, 5.64, 33.85], [0.78, 4.05, 32.63], [3.98, 4.05, 31.88], [0.78, 4.04, 30.67], [3.97, 5.62, 30.67], [5.96, 5.63, 30.65], [2.0, 5.63, 30.7], [3.91, 4.03, 29.43], [0.87, 4.01, 28.74], [4.05, 3.99, 27.45], [0.78, 5.65, 27.59], [2.78, 5.61, 27.33], [5.22, 5.61, 27.64], [0.58, 4.17, 26.37]], "largest_force_eV_per_A": 0.066}, "run_times": ["structure search with the learned potential PET-MAD and D3 (168 atoms): 389 s on 16 vCPUs (AMD EPYC).", "r²SCAN+rVV10 potentials and edges of a bulk crystal in our DFT code (6 atoms): 6 s on 16 vCPUs (Intel Xeon).", "HSE06 band edges of a bulk crystal in our DFT code (6 atoms): 5 s on 16 vCPUs (AMD EPYC).", "r²SCAN+rVV10 relaxation of a slab in our DFT code, 3 runs (72 to 168 atoms): 69 to 629 s each on 16 vCPUs (AMD EPYC).", "r²SCAN+rVV10 single point of a slab in our DFT code (168 atoms): 222 s on 60 vCPUs (AMD EPYC).", "r²SCAN+rVV10 single point of a slab in our DFT code, 2 runs (72 to 96 atoms): 53 to 63 s each on 16 vCPUs (AMD EPYC)."]}